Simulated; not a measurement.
{"material": "Fm-3m CsF(100) on Cmcm Sr₃Sn₂O₇(100)", "family": "junctions of semiconductors and insulators", "design": {"substrate": "Sr3Sn2O7", "film": "CsF", "fit": 1}, "method": "One abrupt interface between two stoichiometric slabs in vacuum, at 0 K, with the film strained to the substrate. Indices are on the axes of each space group's standard setting. Each crystal was relaxed beforehand in r²SCAN+rVV10 in VASP. The learned potential PET-MAD ranked its faces and endings, and with D3 chose the arrangement, and but for magnetic metals and some other magnets set the film's thinning and inner displacements and each slab's far face, which DFT holds as they are. r²SCAN+rVV10 in our DFT code (PAW, 480 eV, dipole correction) relaxed up to 6 Å on each side of the interface, and the same atoms of each slab alone, for up to three pairs of endings. The values are those of the pair with the highest work of separation less the cost of its two cuts, which is the potential's less what the bare slabs gain in DFT. Band edges are those of the unstrained bulk crystals in HSE06, plus any spin–orbit shift from r²SCAN in VASP, lined up by the atoms' potentials in each slab's middle, and followed to the interface along any field there.", "check_against_measurements": {"summary": "The valence offsets were compared with published measurements on 103 pairs, whatever face was measured, and the conduction offsets on 40, many of them derived from measured gaps. They were 0.91 and 0.93 eV off (root mean square). Half of the valence offsets were within 0.38 eV, but 19 missed by over 1 eV, and the worst by 3.9 eV. Sorted afterwards, those with a face that is said to be made neutral by a partly filled plane, or with a warning of a field, did no better than predicting no change, and those with a gap of over 6 eV were about 1.2 eV off. The work and the dipole are unchecked. About a fifth of the library was added after this comparison: most of its magnets, ordered alloys and semimetals, every crystal of over 24 atoms, and those with Pr, Nd or a noble gas.", "properties": {"valence offset": {"bar": "missed, with a mean error in a change of 0.92 eV, against a bar of 0.35 and 1.76 for predicting no change", "least_change_taken_as_resolved": "0.95 eV"}, "conduction offset": {"bar": "missed, with a mean error in a change of 0.70 eV, against a bar of 0.35 and 1.42 for predicting no change", "least_change_taken_as_resolved": "0.95 eV"}}}, "known_limit": "Our DFT code often warns that a k-mesh, which is shifted off Γ, lacks the crystal's symmetry. For 107 bulk crystals with that warning, the HSE06 gaps were within 0.1 eV of VASP's. Its effect on the slabs is untested.", "warnings": ["Nothing tests how far the two crystals would react in time, or whether this interface could be grown. Other faces, endings or oxygen contents can give very different values."], "substrate": {"formula": "Sr3Sn2O7", "space_group": "Cmcm", "lattice_lengths_A": [20.533, 5.791, 5.709], "face": "(100)", "cells_in_the_ending": 1, "outer_planes_before_relaxing": "Sr₂O₂, Sn₂O₂ at 1.9 Å, O₂ at 2.3 Å", "on_the_relaxed_bare_face": "each element's outermost atom lies at a depth of 0.0 Å for O, 0.2 Å for Sr and 2.0 Å for Sn", "hse06_gap_eV": 4.13, "r2scan_rvv10_gap_without_spin_orbit_coupling_eV": 3.16, "spin_orbit_coupling_included": true, "bare_ionisation_energy_eV": 5.35, "bare_electron_affinity_eV": 1.22}, "film": {"formula": "CsF", "space_group": "Fm-3m", "lattice_lengths_A": [5.951, 5.951, 5.951], "face": "(100)", "cells_in_the_ending": 1, "outer_planes_before_relaxing": "CsF, CsF at 3.0 Å", "on_the_relaxed_bare_face": "each element's outermost atom lies at a depth of 0.0 Å for Cs and 0.2 Å for F", "note": "The lattice lengths are the unstrained crystal's, and the bare levels the strained film's.", "hse06_gap_eV": 7.35, "r2scan_rvv10_gap_without_spin_orbit_coupling_eV": 6.09, "spin_orbit_coupling_included": true, "bare_ionisation_energy_eV": 6.67, "bare_electron_affinity_eV": -0.67}, "fit": "2 cells of CsF(100) on 1 of Sr₃Sn₂O₇(100), with [010] along [001], in 33.1 Å² and 76 atoms; the film is strained by −2.7% and −4.1% in the plane and +1.7% along its normal", "values": {"valence_offset_eV": -2.65, "conduction_offset_eV": 0.56, "work_of_separation_J_per_m2": 0.91, "shortest_distance_across_A": 2.51, "interface_dipole_eV": -1.33, "alignment": "straddling (type I), with the lower conduction edge in Sr₃Sn₂O₇ and the higher valence edge in Sr₃Sn₂O₇"}, "standard_errors": {}, "definitions": {"valence_offset_eV": "The film's valence edge less the substrate's.", "conduction_offset_eV": "The film's conduction edge less the substrate's.", "work_of_separation_J_per_m2": "The energy to part the interface into two relaxed slabs, with the film still strained.", "shortest_distance_across_A": "The shortest distance between an atom of the substrate and one of the film.", "interface_dipole_eV": "How far joining raises the film's levels against the substrate's, from where a common vacuum level puts them."}, "search": ["the learned potential PET-MAD, with D3's dispersion, relaxed 32 placings, and has a work of separation of 0.92 J/m² for this one", "Sr₃Sn₂O₇ ends, before relaxing and in one cell of its face, in Sr₂O₂, Sn₂O₂ at 1.9 Å, O₂ at 2.3 Å", "CsF ends, before relaxing and in one cell of its face, in CsF, CsF at 3.0 Å"], "other_endings": [], "bonding": "shortest distance across 2.51 Å (F–Sr, the film's atom first); contacts within 1.17 times their covalent radii and 0.7 Å of both atoms' shortest: F–Sr 6.0 per nm² at 2.51 Å, Cs–O 6.0 per nm² at 2.76 Å", "structure": {"cell_A": [[5.709, 0.0, 0.0], [0.0, 5.791, 0.0], [0.0, 0.0, 53.76]], "symbols": "O O Sr Sr O O Sn Sn O O Sr Sr O O O O Sn Sn O O Sr Sr O O O O Sr Sr O O Sn Sn O O Sr Sr O O O O Sn Sn O O Sr Sr O O Cs F Cs F Cs F Cs F Cs F Cs F Cs F Cs F Cs F Cs F Cs F Cs F Cs F Cs F", "substrate_atoms": 48, "positions_from_the_learned_potential_A": [[1.44, 1.78, 7.21], [4.27, 4.01, 7.21], [1.43, 4.23, 7.43], [4.27, 1.55, 7.43], [2.85, 5.78, 8.96], [5.7, 0.0, 8.95], [1.43, 1.44, 9.2], [4.28, 4.35, 9.2], [2.86, 2.89, 9.52], [0.01, 2.9, 9.51], [4.28, 1.47, 11.23], [1.43, 4.32, 11.23], [4.28, 4.74, 11.22], [1.42, 1.05, 11.22], [2.85, 2.9, 12.94], [0.0, 2.9, 12.94], [4.28, 4.35, 13.24], [1.43, 1.44, 13.24], [2.85, 0.0, 13.48], [0.0, 0.0, 13.48], [4.28, 1.51, 15.05], [1.43, 4.28, 15.05], [4.28, 4.03, 15.27], [1.43, 1.76, 15.27], [1.43, 4.65, 17.44], [4.28, 1.14, 17.44], [1.43, 1.39, 17.65], [4.28, 4.41, 17.65], [2.85, 2.9, 19.22], [0.0, 2.9, 19.22], [1.43, 4.34, 19.46], [4.28, 1.45, 19.46], [2.85, 0.0, 19.76], [0.0, 0.0, 19.76], [4.35, 4.35, 21.48], [1.49, 1.44, 21.48], [4.22, 1.83, 21.48], [1.37, 3.97, 21.48], [3.02, 5.59, 23.22], [0.17, 0.2, 23.22], [4.25, 1.45, 23.5], [1.39, 4.34, 23.5], [2.61, 2.68, 23.72], [5.46, 3.11, 23.72], [4.11, 4.43, 25.35], [1.25, 1.37, 25.35], [4.33, 1.15, 25.51], [1.47, 4.64, 25.51], [1.32, 4.33, 46.55], [1.32, 1.44, 46.4], [1.33, 1.44, 43.46], [1.33, 4.34, 43.57], [1.33, 4.33, 40.42], [1.33, 1.43, 40.42], [1.33, 1.43, 37.39], [1.33, 4.33, 37.39], [1.33, 4.33, 34.37], [1.33, 1.43, 34.37], [1.32, 1.48, 31.31], [1.31, 4.38, 31.37], [1.3, 4.38, 28.29], [1.31, 1.51, 27.86], [4.18, 1.44, 46.55], [4.18, 4.33, 46.4], [4.18, 4.34, 43.46], [4.18, 1.44, 43.57], [4.18, 1.43, 40.42], [4.18, 4.33, 40.42], [4.18, 4.33, 37.39], [4.18, 1.43, 37.39], [4.18, 1.43, 34.37], [4.18, 4.33, 34.37], [4.16, 4.35, 31.34], [4.17, 1.45, 31.37], [4.16, 1.41, 28.3], [4.16, 4.28, 27.85]], "relaxed_positions_A": [[1.44, 1.78, 7.21], [4.27, 4.01, 7.21], [1.43, 4.23, 7.43], [4.27, 1.55, 7.43], [2.85, 5.78, 8.96], [5.7, 0.0, 8.95], [1.43, 1.44, 9.2], [4.28, 4.35, 9.2], [2.86, 2.89, 9.52], [0.01, 2.9, 9.51], [4.28, 1.47, 11.23], [1.43, 4.32, 11.23], [4.28, 4.74, 11.22], [1.42, 1.05, 11.22], [2.85, 2.9, 12.94], [0.0, 2.9, 12.94], [4.28, 4.35, 13.24], [1.43, 1.44, 13.24], [2.85, 0.0, 13.48], [0.0, 0.0, 13.48], [4.28, 1.51, 15.05], [1.43, 4.28, 15.05], [4.28, 4.03, 15.27], [1.43, 1.76, 15.27], [1.43, 4.65, 17.44], [4.28, 1.14, 17.44], [1.43, 1.39, 17.65], [4.28, 4.41, 17.65], [2.85, 2.9, 19.22], [0.0, 2.9, 19.22], [1.43, 4.34, 19.46], [4.28, 1.45, 19.46], [2.85, 0.0, 19.76], [0.0, 0.0, 19.76], [4.34, 4.35, 21.47], [1.48, 1.44, 21.47], [4.22, 1.82, 21.48], [1.37, 3.97, 21.48], [3.02, 5.6, 23.24], [0.16, 0.19, 23.24], [4.24, 1.46, 23.5], [1.39, 4.34, 23.5], [2.61, 2.69, 23.72], [5.47, 3.1, 23.72], [4.12, 4.42, 25.34], [1.26, 1.37, 25.34], [4.32, 1.16, 25.52], [1.47, 4.63, 25.52], [1.32, 4.35, 46.49], [1.32, 1.45, 46.34], [1.32, 1.45, 43.39], [1.32, 4.35, 43.5], [1.32, 4.34, 40.35], [1.32, 1.45, 40.35], [1.32, 1.45, 37.32], [1.32, 4.34, 37.32], [1.32, 4.34, 34.3], [1.32, 1.45, 34.3], [1.32, 1.47, 31.23], [1.32, 4.37, 31.36], [1.3, 4.38, 28.27], [1.31, 1.51, 27.85], [4.17, 1.45, 46.49], [4.17, 4.35, 46.34], [4.18, 4.35, 43.39], [4.18, 1.46, 43.5], [4.17, 1.45, 40.35], [4.17, 4.34, 40.35], [4.17, 4.34, 37.32], [4.17, 1.45, 37.32], [4.17, 1.45, 34.3], [4.17, 4.34, 34.3], [4.17, 4.34, 31.24], [4.17, 1.44, 31.36], [4.16, 1.41, 28.27], [4.17, 4.28, 27.85]], "largest_force_eV_per_A": 0.016}, "run_times": ["structure search with the learned potential PET-MAD and D3 (76 atoms): 185 s on 16 vCPUs (AMD EPYC).", "r²SCAN+rVV10 potentials and edges of a bulk crystal in our DFT code, 2 runs (2 to 24 atoms): 6 to 11 s each on 16 vCPUs (AMD EPYC).", "HSE06 band edges of a bulk crystal in our DFT code (24 atoms): 8 s on 60 vCPUs (AMD EPYC).", "HSE06 band edges of a bulk crystal in our DFT code (2 atoms): 6 s on 16 vCPUs (AMD EPYC).", "r²SCAN+rVV10 relaxation of a slab in our DFT code, 3 runs (28 to 76 atoms): 18 to 446 s each on 16 vCPUs (AMD EPYC, Intel Xeon).", "r²SCAN+rVV10 single point of a slab in our DFT code, 3 runs (28 to 76 atoms): 26 to 80 s each on 16 vCPUs (Intel Xeon)."]}